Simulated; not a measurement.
{"formula": "BaZnCm2O5", "space_group": "I4/mcm", "property": "magnetic ordering temperature, exchange couplings and magnons", "method": {"name": "r²SCAN fit to collinear orders' energies, with a classical Monte Carlo", "program": "The DFT code and UppASD 6.0.2", "known_error": "Our tests had too few crystals with such spins to give its error."}, "notes": ["These values belong to the calculated collinear order, which may well not be the real one, and another order would have others.", "The couplings are from the energies of collinear orders, with the relaxed crystal held. 14 runs were made, in cells of up to 36 atoms. The k-meshes have 16 to 32 points.", "The Curie–Weiss temperature is much rougher than an ordering temperature, and can have the wrong sign where couplings compete.", "With the same couplings, quantum spins S would have mean-field and Curie–Weiss temperatures (S + 1)/S times as large as these classical ones.", "The remaining notes are on the crystal's structure and ground state.", "Nearly all the compounds of Cm from which the hull is built are copies of like elements' compounds, so a missing competing phase is likelier than usual.", "The gap in r²SCAN is typically 20 to 30% too narrow, by our tests.", "With spin–orbit coupling a gap in r²SCAN is usually too narrow, so it needn't be nearer the real one than the gap without.", "r²SCAN can choose the wrong magnetic order, or give one to a crystal that really has none."], "caution": "Some of these results are doubtful; see the notes after them.", "values": {"neel_temperature_K": null}, "structure": {"cell": {"a": 6.71, "c": 11.551}, "sites": [["Ba", "4a", 0, 0, 0.25], ["Zn", "4b", 0, 0.5, 0.25], ["Cm", "8h", 0.1739, 0.6739, 0], ["O", "4c", 0, 0, 0], ["O", "16l", 0.1458, 0.6458, 0.3688]], "relaxed_in": "r²SCAN", "starting_structure": "a guess, made by putting other elements into another crystal's structure, with its cell estimated from like compounds, by learned potentials and a fit to DFT's volumes"}, "ground_state": {"method": "r²SCAN", "program": "dft", "energy_above_hull_meV_per_atom": 0, "magnetic_order": "antiferromagnetic"}, "notes_on_the_results": {"notes": ["Because of the f moments of Cm, none of the figures below is given as a value.", "They are fitted to E = −Σ J e·e over pairs of unit vectors, so a positive J favours parallel spins. There are 7 couplings, out to 6.6 Å, which take in those of longer bonds. Of the couplings, 2 are too small to tell from none, and taken as none. The fit misses the energies by 0.07 meV per spin, where those energies span 21 meV per spin. The spins are Cm 7.0 μB, by the orders' net moments. Spin–orbit coupling is left out, and the functional describes the f moments of Cm badly, so what follows may be far from the truth.", "The chief couplings in meV, each with the first atom's number of such neighbours and how their spins lie: Cm–Cm −1.05 (1 at 3.30 Å, parallel), −5.11 (4 at 3.51 Å, opposed), −0.56 (2 at 4.96 Å, parallel), −0.08 (2 at 5.95 Å, parallel), −0.06 (4 at 6.23 Å, opposed).", "All of one atom's couplings add up to: Cm +18.4 meV. In such a sum each counts as positive where it favours this order. In the model, parallel spins lie 21 meV per spin above this order, with the structure held.", "In the model this order is stable against every small turn, so no spiral, canting or other order lies lower.", "In a classical Monte Carlo (UppASD) it orders at 33 K, against 71 K in mean field. In one direction its order has next to no stiffness, since its layers or chains are hardly coupled or since couplings cancel, and a lone layer or chain of such spins never quite orders. So the Monte Carlo's figure is only an estimate: the temperature at which the order spreads across the finite sample that was simulated, or across one of its layers. Whether and where the real crystal orders would depend on its anisotropy and on quantum fluctuations, which are left out. The Curie–Weiss temperature is −89 K for these classical spins.", "Magnons, by UppASD's linear spin-wave theory without anisotropy: their band is 5.3 meV wide, and long waves travel at 1.9 km/s in the fastest direction and 0.34 in the slowest."]}, "run_times": {"this_property": ["r²SCAN single point, 9 runs (spin-polarised): from 25 s (18 atoms, 32 k-points) to 57 s (36 atoms, 16 k-points) on 4 vCPUs, summing to 6.3 min.", "r²SCAN single point, 5 runs (36 atoms, spin-polarised): from 19 s (16 k-points) to 50 s (25 k-points) on 16 vCPUs (Intel Xeon), summing to 3.5 min.", "UppASD, classical Heisenberg Monte Carlo temperature scan with the model's ground state and spin waves (4 spins and 26 couplings per cell, supercells of some thousands of spins): 30 s on 16 vCPUs (AMD EPYC).", "Together these used 89 vCPU-minutes."]}}